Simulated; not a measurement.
{"formula": "Np2PON", "space_group": "P3m1", "property": "effective masses", "method": {"name": "r²SCAN without spin–orbit coupling or phonons, as the bare bands' conductivity masses, averaged over each edge's carriers at 300 K", "program": "The DFT code and BoltzTraP2 26.3.1", "known_error": "Our tests don't cover masses that fail their checks, or that are from a gap under 0.1 eV."}, "notes": ["Carrier masses, by BoltzTraP2 on the DFT code's bands in r²SCAN without spin–orbit coupling, whose gap is 0.09 eV. They are averaged over the carriers in all of a band edge's valleys at 300 K, with one relaxation time. The figures in these notes are only a guide, and aren't given as values.", "In reality an actinide's 5f bands are much changed by spin–orbit coupling and by correlation, which are left out, so the figures for any edge that is made of them are only a rough guide.", "The remaining notes are on the crystal's structure and ground state.", "A partly filled 5f shell has several states in r²SCAN, and a calculation can end in one that is up to 0.1 eV per atom above the lowest, with another gap and another ranking of the magnetic orders.", "The ground state's moments on neptunium are the spins alone, without the orbital moments that spin–orbit coupling brings. The real moments on neptunium, and their order, may be quite different, or they may vanish.", "r²SCAN puts the filled 5f levels of neptunium too high and the empty ones too low, so the real gap may be much wider than r²SCAN's.", "The ground state's two gaps alone don't show whether spin–orbit coupling has inverted the bands.", "r²SCAN can choose the wrong magnetic order, or give one to a crystal that really has none."], "caution": "Some of these results are doubtful; see the notes after them.", "values": {"electron_mass_mₑ": null, "hole_mass_mₑ": null}, "structure": {"cell": {"a": 3.839, "c": 6.611}, "sites": [["Np", "1a", 0, 0, 0], ["Np", "1b", "1/3", "2/3", 0.446], ["P", "1c", "2/3", "1/3", 0.7191], ["O", "1a", 0, 0, 0.3528], ["N", "1b", "1/3", "2/3", 0.0966]], "relaxed_in": "r²SCAN", "starting_structure": "a guess, made by putting other elements into another crystal's structure, and relaxing or resizing it with learned potentials"}, "ground_state": {"method": "r²SCAN", "program": "dft", "energy_above_hull_meV_per_atom": 0, "magnetic_order": "ferromagnetic"}, "notes_on_the_results": {"notes": ["Electrons, whose edge lies at H: 1.77 mₑ in the ab plane and 26.4 along c, with a harmonic mean of 2.57. Their density-of-states mass, that of one band with both spins which would hold as many carriers as all their valleys do, is 3.07 mₑ. At the edge's own wavevector, the next band of its spin lies 0.48 eV higher. Among the states within 0.1 eV of the edge, that vertical distance falls to about 0.39 eV. The other spin's edge lies about 0.81 eV higher.", "Holes, whose edge lies at A: 2.10 mₑ in the ab plane and 3.26 along c, with a harmonic mean of 2.38. Their density-of-states mass, that of one band with both spins which would hold as many carriers as all their valleys do, is 2.91 mₑ. Two bands of one spin meet at the edge, to within 5 meV. The other spin's edge lies about 0.72 eV lower.", "With a gap under 0.1 eV the masses are unsure, since a slight error in the levels could close it, or change a light mass greatly."]}, "run_times": {"this_property": ["r²SCAN single point with band energies, 4 runs (5 atoms, 1,352 k-points, spin-polarised): from 37 s to 55 s (both of those: bands at 320 k-points) on 16 vCPUs (AMD EPYC), summing to 3.0 min.", "r²SCAN single point with band energies (5 atoms, 1,352 k-points, bands at 80 k-points, spin-polarised): 3.7 min on 4 vCPUs (Intel Xeon).", "BoltzTraP2, band interpolation and Boltzmann transport (5 atoms, 5 bands, 416 irreducible k-points): 14 s on 4 vCPUs (Intel Xeon).", "Together these used 64 vCPU-minutes."]}}